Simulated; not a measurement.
{"material": "P6/mmm LaGa₂(10-11) on I4₁/amd ScPO₄(100)", "family": "metals on semiconductors and insulators", "design": {"substrate": "ScPO4", "film": "LaGa2", "fit": 1}, "method": "One abrupt interface between two stoichiometric slabs in vacuum, at 0 K, with the film strained to the substrate. Indices are on the axes of each space group's standard setting. Each crystal was relaxed beforehand in r²SCAN+rVV10 in VASP. The learned potential PET-MAD ranked its faces and endings, and with D3 chose the arrangement, and but for magnetic metals and some other magnets set the film's thinning and inner displacements and each slab's far face, which DFT holds as they are. r²SCAN+rVV10 in our DFT code (PAW, 480 eV, dipole correction) relaxed up to 6 Å on each side of the interface, and the same atoms of each slab alone, for up to three pairs of endings. The values are those of the pair with the highest work of separation less the cost of its two cuts, which is the potential's less what the bare slabs gain in DFT. Band edges are those of the unstrained bulk crystals in HSE06, plus any spin–orbit shift from r²SCAN in VASP, lined up by the atoms' potentials in each slab's middle, and followed to the interface along any field there.", "check_against_measurements": {"summary": "The barriers were compared with published measurements on 249 pairs, whatever face was measured and with a pair's two barriers related by its measured gap, and were 0.45 eV off for electrons and 0.53 for holes (root mean square), with the largest misses on wide gaps. Their differences between two substrates under one metal beat predicting none, though for electrons only narrowly without the gaps of over 5 eV, but those between two metals on one substrate didn't: they were 0.44 eV off against 0.38, though 70% of those measured at 0.2 eV or more had the right sign. The works were compared with those of 62 pairs, mostly from liquid drops on ceramics or glass and then raised by 28% (the median by which the solid metals' calculated surface energies exceed their liquids' measured surface tensions), and were 0.76 J/m² too high on average, most of all on nitrides, SiC and diamond, and their differences were worse than predicting none (1.04 against 0.54 J/m²). The dipole is unchecked. Where two metals' barriers were calculated to differ by 0.65 eV or more, the measured difference was typically a third of that, so a ranking of metals is the calculation's, and may not hold in real contacts. The 25 electron barriers that were calculated at 0.6 eV or less, with 1.5 eV or more for holes, were 0.5 eV too low on average. About a fifth of the library was added after this comparison: most of its magnets, ordered alloys and semimetals, every crystal of over 24 atoms, and those with Pr, Nd or a noble gas. Eleven electron barriers with those metals, seven of them Cr's, were then 0.77 eV off, or 0.43 without Cr on BN, which was 2.2 eV too low. Three more were stopped unfinished.", "properties": {"electron barrier": {"bar": "missed, with an error in a change of substrate of 0.63 eV, against a bar of 0.40 and 1.31 for predicting no change", "least_change_taken_as_resolved": "0.65 eV"}, "hole barrier": {"bar": "missed, with an error in a change of substrate of 0.80 eV, against a bar of 0.40 and 1.71 for predicting no change", "least_change_taken_as_resolved": "0.8 eV"}}, "failed": {"a barrier's change between two metals on one substrate": "an error of 0.44 eV, against a bar of 0.40 and 0.38 for predicting no change", "work of separation": "an error in a change of 1.04 J/m², against a bar of 0.45 and 0.54 for predicting no change"}}, "known_limit": "Against measurements of liquid metals on crystals with a gap, this method's works of separation did worse than predicting no change. They are those of ideal, clean faces, and can be many times the measured ones, above all on diamond, SiC and nitrides.", "warnings": ["Nothing tests how far the two crystals would react in time, or whether this interface could be grown. Other faces, endings or oxygen contents can give very different values."], "substrate": {"formula": "ScPO4", "space_group": "I4_1/amd", "lattice_lengths_A": [6.562, 6.562, 5.797], "face": "(100)", "cells_in_the_ending": 1, "outer_planes_before_relaxing": "O₂, Sc₂P₂O₄ at 1.2 Å, O₂ at 2.4 Å", "on_the_relaxed_bare_face": "each element's outermost atom lies at a depth of 0.0 Å for O, 1.1 Å for P and 1.2 Å for Sc", "hse06_gap_eV": 6.71, "r2scan_rvv10_gap_without_spin_orbit_coupling_eV": 5.22, "spin_orbit_coupling_included": false, "bare_ionisation_energy_eV": 9.12, "bare_electron_affinity_eV": 2.41}, "film": {"formula": "LaGa2", "space_group": "P6/mmm", "lattice_lengths_A": [4.283, 4.283, 4.457], "face": "(10-11)", "cells_in_the_ending": 1, "outer_planes_before_relaxing": "Ga, La at 0.5 Å, Ga at 1.0 Å, Ga at 2.9 Å", "on_the_relaxed_bare_face": "each element's outermost atom lies at a depth of 0.0 Å for Ga and 0.2 Å for La", "note": "The lattice lengths are the unstrained crystal's, and the bare levels the strained film's.", "bare_work_function_eV": 3.72}, "fit": "3 cells of LaGa₂(10-11) on 2 of ScPO₄(100), with [01-1-1] along [01-1], in 76.1 Å² and 189 atoms; the film is strained by +2.1% and +0.0% in the plane and −0.6% along its normal", "values": {"electron_barrier_eV": 1.94, "hole_barrier_eV": 4.77, "work_of_separation_J_per_m2": 1.11, "shortest_distance_across_A": 2.39, "interface_dipole_eV": -0.63}, "standard_errors": {}, "definitions": {"electron_barrier_eV": "The substrate's conduction edge less the Fermi level.", "hole_barrier_eV": "The Fermi level less the substrate's valence edge.", "work_of_separation_J_per_m2": "The energy to part the interface into two relaxed slabs, with the film still strained.", "shortest_distance_across_A": "The shortest distance between an atom of the substrate and one of the film.", "interface_dipole_eV": "How far joining raises the film's levels against the substrate's, from where a common vacuum level puts them."}, "search": ["the learned potential PET-MAD, with D3's dispersion, relaxed 32 placings, and has a work of separation of 1.27 J/m² for this one", "ScPO₄ ends, before relaxing and in one cell of its face, in O₂, Sc₂P₂O₄ at 1.2 Å, O₂ at 2.4 Å", "LaGa₂ ends, before relaxing and in one cell of its face, in Ga, La at 0.5 Å, Ga at 1.0 Å, Ga at 2.9 Å"], "other_endings": [], "bonding": "shortest distance across 2.39 Å (La–O, the film's atom first); contacts within 1.17 times their covalent radii and 0.7 Å of both atoms' shortest: La–O 6.6 per nm² at 2.39–2.86 Å, Ga–Sc 3.9 per nm² at 3.10–3.38 Å", "structure": {"cell_A": [[5.797, 6.562, 0.0], [-5.797, 6.562, 0.0], [0.0, 0.0, 46.08]], "symbols": "O O Sc Sc P P O O O O O O O O Sc Sc P P O O O O O O O O Sc Sc P P O O O O O O O O Sc Sc P P O O O O O O O O Sc Sc P P O O O O O O O O Sc Sc P P O O O O O O O O Sc Sc P P O O O O O O O O Sc Sc P P O O O O O O O O Sc Sc P P O O O O O O O O Sc Sc P P O O O O O O O O Sc Sc P P O O O O O O O O Sc Sc P P O O O O O O Ga La Ga Ga La Ga Ga La Ga Ga La Ga Ga La Ga Ga La Ga Ga La Ga Ga La Ga Ga La Ga Ga La Ga Ga La Ga Ga La Ga Ga La Ga Ga La Ga Ga La Ga", "substrate_atoms": 144, "positions_from_the_learned_potential_A": [[-1.05, 9.84, 6.84], [5.4, 6.56, 6.84], [-4.44, 6.56, 8.08], [-2.81, 9.84, 8.09], [-0.0, 3.28, 7.93], [4.35, 6.56, 7.93], [1.02, 2.11, 7.91], [-2.47, 7.73, 7.91], [1.02, 4.45, 7.91], [3.33, 5.39, 7.91], [5.25, 6.56, 9.21], [-0.91, 9.84, 9.21], [-3.89, 6.56, 10.11], [2.43, 3.28, 10.11], [-1.43, 9.84, 11.29], [5.78, 6.56, 11.29], [-2.9, 6.56, 11.3], [1.45, 3.28, 11.3], [3.86, 5.37, 11.3], [0.48, 4.47, 11.3], [-1.93, 7.75, 11.3], [0.48, 2.09, 11.3], [2.42, 3.28, 12.48], [-3.87, 6.56, 12.48], [-0.97, 9.84, 13.39], [-0.48, 6.56, 13.39], [-4.35, 6.56, 14.58], [2.9, 3.28, 14.58], [-0.0, 3.28, 14.58], [-1.45, 6.56, 14.58], [0.97, 2.1, 14.58], [-2.42, 7.75, 14.58], [0.97, 4.47, 14.58], [3.38, 5.38, 14.58], [-0.48, 6.56, 15.77], [-0.97, 9.84, 15.77], [-3.87, 6.56, 16.67], [2.42, 3.28, 16.67], [-1.45, 9.84, 17.86], [0.0, 0.0, 17.86], [-2.9, 6.56, 17.86], [1.45, 3.28, 17.86], [3.87, 5.38, 17.86], [0.48, 4.47, 17.86], [-1.93, 7.75, 17.86], [0.48, 2.1, 17.86], [2.42, 3.28, 19.05], [-3.87, 6.56, 19.05], [-0.97, 9.84, 19.96], [-0.48, 6.56, 19.96], [-4.34, 6.57, 21.08], [2.89, 3.28, 21.07], [-0.01, 3.28, 21.14], [-1.45, 6.55, 21.14], [0.96, 2.09, 21.15], [-2.42, 7.74, 21.17], [0.96, 4.47, 21.15], [3.38, 5.38, 21.16], [-0.48, 6.53, 22.34], [-0.96, 9.84, 22.32], [-3.86, 6.48, 23.24], [2.39, 3.28, 23.18], [-1.48, 9.85, 24.29], [-5.77, 6.55, 24.36], [-2.9, 6.58, 24.42], [1.44, 3.28, 24.38], [3.88, 5.38, 24.31], [0.46, 4.47, 24.41], [-1.91, 7.75, 24.31], [0.46, 2.09, 24.41], [2.45, 3.28, 25.54], [1.94, 6.5, 25.62], [-1.05, 3.28, 6.84], [-0.4, 6.56, 6.84], [1.36, 6.56, 8.08], [-2.81, 3.28, 8.09], [-0.0, 9.84, 7.93], [-1.45, 6.56, 7.93], [1.02, 8.67, 7.91], [3.33, 7.73, 7.91], [1.02, 11.01, 7.91], [-2.47, 5.39, 7.91], [-0.54, 6.56, 9.21], [-0.91, 3.28, 9.21], [1.91, 6.56, 10.11], [2.43, 9.84, 10.11], [-1.43, 3.28, 11.29], [-0.02, 6.56, 11.29], [2.89, 6.56, 11.3], [1.45, 9.84, 11.3], [-1.93, 5.37, 11.3], [0.48, 11.03, 11.3], [3.86, 7.75, 11.3], [0.48, 8.65, 11.3], [2.42, 9.84, 12.48], [1.93, 6.56, 12.48], [-0.97, 3.28, 13.39], [5.32, 6.56, 13.39], [1.45, 6.56, 14.58], [2.9, 9.84, 14.58], [0.0, 9.84, 14.58], [4.35, 6.56, 14.58], [0.97, 8.66, 14.58], [3.38, 7.75, 14.58], [0.97, 11.03, 14.58], [-2.42, 5.38, 14.58], [5.32, 6.56, 15.77], [-0.97, 3.28, 15.77], [1.93, 6.56, 16.67], [2.42, 9.84, 16.67], [-1.45, 3.28, 17.86], [0.0, 6.56, 17.86], [2.9, 6.56, 17.86], [1.45, 9.84, 17.86], [-1.93, 5.38, 17.86], [0.48, 11.03, 17.86], [3.87, 7.75, 17.86], [0.48, 8.66, 17.86], [2.42, 9.84, 19.05], [1.93, 6.56, 19.05], [-0.97, 3.28, 19.96], [5.32, 6.56, 19.96], [1.46, 6.56, 21.08], [-2.9, 3.28, 21.09], [0.01, 9.84, 21.12], [4.35, 6.57, 21.14], [0.98, 8.66, 21.16], [3.38, 7.76, 21.14], [0.98, 11.03, 21.16], [-2.42, 5.37, 21.14], [5.32, 6.6, 22.34], [-0.99, 3.28, 22.34], [1.94, 6.65, 23.24], [2.41, 9.85, 23.36], [-1.46, 3.28, 24.43], [0.03, 6.58, 24.36], [2.9, 6.54, 24.43], [1.42, 9.84, 24.54], [-1.9, 5.4, 24.64], [0.43, 11.02, 24.52], [3.89, 7.73, 24.64], [0.43, 8.67, 24.52], [2.35, 9.85, 25.78], [-3.86, 6.63, 25.62], [-0.95, 1.1, 39.24], [-4.57, 5.48, 38.99], [3.75, 5.48, 38.59], [-3.85, 7.67, 36.76], [4.45, 7.67, 36.11], [-4.65, 5.48, 35.78], [-0.46, 12.04, 33.87], [-3.75, 7.66, 33.4], [4.55, 7.67, 32.93], [-2.97, 5.45, 31.11], [-0.34, 12.05, 30.68], [-3.54, 7.6, 29.96], [0.21, 1.08, 28.45], [-2.91, 5.32, 27.51], [-0.78, 12.06, 27.56], [-0.95, 5.48, 39.24], [1.23, 3.29, 38.99], [-2.05, 3.29, 38.59], [1.95, 5.48, 36.76], [-1.35, 5.48, 36.11], [1.15, 3.29, 35.78], [-0.46, 3.29, 33.87], [2.05, 5.48, 33.4], [-1.24, 5.48, 32.93], [2.81, 3.29, 31.13], [-0.38, 3.29, 30.67], [2.25, 5.54, 29.96], [0.21, 5.49, 28.45], [2.85, 3.29, 27.87], [-0.56, 3.29, 27.5], [-0.95, 9.85, 39.24], [1.23, 7.67, 38.99], [-2.05, 7.66, 38.59], [1.95, 9.85, 36.76], [-1.35, 9.85, 36.11], [1.15, 7.67, 35.78], [-0.46, 7.67, 33.87], [2.05, 9.85, 33.4], [-1.24, 9.85, 32.93], [2.83, 7.68, 31.11], [-0.34, 7.65, 30.68], [2.22, 9.85, 29.96], [0.14, 9.85, 28.48], [2.89, 7.82, 27.51], [-0.78, 7.64, 27.56]], "relaxed_positions_A": [[-1.05, 9.84, 6.84], [5.4, 6.56, 6.84], [-4.44, 6.56, 8.08], [-2.81, 9.84, 8.09], [-0.0, 3.28, 7.93], [4.35, 6.56, 7.93], [1.02, 2.11, 7.91], [-2.47, 7.73, 7.91], [1.02, 4.45, 7.91], [3.33, 5.39, 7.91], [5.25, 6.56, 9.21], [-0.91, 9.84, 9.21], [-3.89, 6.56, 10.11], [2.43, 3.28, 10.11], [-1.43, 9.84, 11.29], [5.78, 6.56, 11.29], [-2.9, 6.56, 11.3], [1.45, 3.28, 11.3], [3.86, 5.37, 11.3], [0.48, 4.47, 11.3], [-1.93, 7.75, 11.3], [0.48, 2.09, 11.3], [2.42, 3.28, 12.48], [-3.87, 6.56, 12.48], [-0.97, 9.84, 13.39], [-0.48, 6.56, 13.39], [-4.35, 6.56, 14.58], [2.9, 3.28, 14.58], [0.0, 3.28, 14.58], [-1.45, 6.56, 14.58], [0.97, 2.1, 14.58], [-2.42, 7.75, 14.58], [0.97, 4.47, 14.58], [3.38, 5.38, 14.58], [-0.48, 6.56, 15.77], [-0.97, 9.84, 15.77], [-3.87, 6.56, 16.67], [2.42, 3.28, 16.67], [-1.45, 9.84, 17.86], [0.0, 0.0, 17.86], [-2.9, 6.56, 17.86], [1.45, 3.28, 17.86], [3.87, 5.38, 17.86], [0.48, 4.47, 17.86], [-1.93, 7.75, 17.86], [0.48, 2.1, 17.86], [2.42, 3.28, 19.05], [-3.87, 6.56, 19.05], [-0.97, 9.84, 19.96], [-0.48, 6.56, 19.96], [-4.35, 6.57, 21.14], [2.89, 3.28, 21.12], [-0.0, 3.28, 21.15], [-1.45, 6.56, 21.15], [0.98, 2.09, 21.13], [-2.42, 7.74, 21.15], [0.98, 4.47, 21.13], [3.37, 5.38, 21.15], [-0.47, 6.54, 22.34], [-0.97, 9.84, 22.32], [-3.86, 6.5, 23.22], [2.4, 3.28, 23.18], [-1.47, 9.84, 24.35], [-5.77, 6.55, 24.46], [-2.89, 6.58, 24.41], [1.44, 3.28, 24.38], [3.88, 5.37, 24.3], [0.47, 4.47, 24.41], [-1.92, 7.76, 24.3], [0.47, 2.09, 24.41], [2.46, 3.28, 25.53], [1.95, 6.52, 25.6], [-1.05, 3.28, 6.84], [-0.4, 6.56, 6.84], [1.36, 6.56, 8.08], [-2.81, 3.28, 8.09], [-0.0, 9.84, 7.93], [-1.45, 6.56, 7.93], [1.02, 8.67, 7.91], [3.33, 7.73, 7.91], [1.02, 11.01, 7.91], [-2.47, 5.39, 7.91], [-0.54, 6.56, 9.21], [-0.91, 3.28, 9.21], [1.91, 6.56, 10.11], [2.43, 9.84, 10.11], [-1.43, 3.28, 11.29], [-0.02, 6.56, 11.29], [2.89, 6.56, 11.3], [1.45, 9.84, 11.3], [-1.93, 5.37, 11.3], [0.48, 11.03, 11.3], [3.86, 7.75, 11.3], [0.48, 8.65, 11.3], [2.42, 9.84, 12.48], [1.93, 6.56, 12.48], [-0.97, 3.28, 13.39], [5.32, 6.56, 13.39], [1.45, 6.56, 14.58], [2.9, 9.84, 14.58], [0.0, 9.84, 14.58], [4.35, 6.56, 14.58], [0.97, 8.66, 14.58], [3.38, 7.75, 14.58], [0.97, 11.03, 14.58], [-2.42, 5.38, 14.58], [5.32, 6.56, 15.77], [-0.97, 3.28, 15.77], [1.93, 6.56, 16.67], [2.42, 9.84, 16.67], [-1.45, 3.28, 17.86], [0.0, 6.56, 17.86], [2.9, 6.56, 17.86], [1.45, 9.84, 17.86], [-1.93, 5.38, 17.86], [0.48, 11.03, 17.86], [3.87, 7.75, 17.86], [0.48, 8.66, 17.86], [2.42, 9.84, 19.05], [1.93, 6.56, 19.05], [-0.97, 3.28, 19.96], [5.32, 6.56, 19.96], [1.45, 6.56, 21.14], [-2.89, 3.28, 21.16], [0.01, 9.84, 21.14], [4.35, 6.57, 21.15], [0.98, 8.66, 21.15], [3.37, 7.75, 21.14], [0.98, 11.03, 21.15], [-2.42, 5.37, 21.14], [5.33, 6.58, 22.34], [-0.98, 3.28, 22.34], [1.94, 6.63, 23.23], [2.43, 9.84, 23.31], [-1.47, 3.28, 24.5], [0.03, 6.57, 24.46], [2.91, 6.54, 24.41], [1.44, 9.84, 24.49], [-1.89, 5.4, 24.56], [0.45, 11.02, 24.46], [3.9, 7.73, 24.56], [0.45, 8.66, 24.46], [2.36, 9.84, 25.72], [-3.85, 6.6, 25.6], [-1.24, 1.1, 39.35], [-4.85, 5.47, 39.1], [3.47, 5.47, 38.7], [-4.13, 7.66, 36.87], [4.17, 7.66, 36.22], [-4.93, 5.47, 35.89], [-0.74, 12.03, 33.98], [-4.03, 7.66, 33.51], [4.27, 7.66, 33.04], [-3.12, 5.46, 31.15], [-0.57, 12.04, 30.7], [-3.84, 7.64, 30.16], [0.17, 1.09, 28.41], [-3.03, 5.38, 27.62], [-0.81, 12.05, 27.55], [-1.24, 5.47, 39.35], [0.94, 3.28, 39.1], [-2.33, 3.28, 38.7], [1.67, 5.47, 36.87], [-1.63, 5.47, 36.22], [0.87, 3.28, 35.89], [-0.74, 3.28, 33.98], [1.76, 5.47, 33.51], [-1.53, 5.47, 33.04], [2.67, 3.28, 31.18], [-0.58, 3.28, 30.67], [1.96, 5.5, 30.16], [0.17, 5.48, 28.41], [2.77, 3.28, 27.9], [-0.68, 3.28, 27.5], [-1.24, 9.85, 39.35], [0.94, 7.66, 39.1], [-2.33, 7.66, 38.7], [1.67, 9.85, 36.87], [-1.63, 9.85, 36.22], [0.87, 7.66, 35.89], [-0.74, 7.66, 33.98], [1.76, 9.85, 33.51], [-1.53, 9.85, 33.04], [2.68, 7.67, 31.15], [-0.57, 7.66, 30.7], [1.97, 9.85, 30.12], [0.12, 9.85, 28.44], [2.77, 7.75, 27.62], [-0.82, 7.64, 27.55]], "largest_force_eV_per_A": 0.067}, "run_times": ["structure search with the learned potential PET-MAD and D3 (189 atoms): 806 s on 16 vCPUs (AMD EPYC).", "r²SCAN+rVV10 potentials and edges of a bulk crystal in our DFT code (12 atoms): 5 s on 16 vCPUs (AMD EPYC).", "HSE06 band edges of a bulk crystal in our DFT code (12 atoms): 14 s on 16 vCPUs (AMD EPYC).", "r²SCAN+rVV10 relaxation of a slab in our DFT code, 3 runs (45 to 189 atoms): 117 to 709 s each on 16 vCPUs (AMD EPYC, Intel Xeon).", "r²SCAN+rVV10 single point of a slab in our DFT code, 3 runs (45 to 189 atoms): 51 to 394 s each on 16 vCPUs (AMD EPYC, Intel Xeon)."]}